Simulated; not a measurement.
{"formula": "Li3RaP2", "space_group": "C2/m", "property": "effective masses", "method": {"name": "r²SCAN without spin–orbit coupling or phonons, as the bare bands' conductivity masses, averaged over each edge's carriers at 300 K", "program": "The DFT code and BoltzTraP2 26.3.1", "known_error": "In our tests against HSE06 with spin–orbit coupling, r²SCAN's mean masses were 8% off for the electrons of 12 semiconductors and 13% off for the holes of nine, which were mostly too light."}, "notes": ["A carrier's mass is the harmonic mean over directions.", "The distance to the next band is the least at one k-point, among the states within 0.1 eV of the edge.", "Coordinates of k are in the reciprocal axes of the conventional cell.", "The remaining notes are on the crystal's structure and ground state.", "Nearly all the compounds of Ra from which the hull is built are copies of like elements' compounds, so a missing competing phase is likelier than usual."], "structure": {"cell": {"a": 15.565, "b": 4.41, "c": 7.798, "beta": 113.03}, "sites": [["Li", "4i", 0.0226, 0, 0.3419], ["Li", "4i", 0.3205, 0, 0.5528], ["Li", "4i", 0.4016, 0, 0.315], ["Ra", "4i", 0.1558, 0, 0.0885], ["P", "4i", 0.1677, 0, 0.6414], ["P", "4i", 0.4844, 0, 0.8448]], "relaxed_in": "r²SCAN", "starting_structure": "a guess, made by putting other elements into another crystal's structure, with its cell estimated from like compounds, by learned potentials and a fit to DFT's volumes"}, "values": {"electron_mass_mₑ": 0.66, "electron_masses_by_direction_mₑ": {"along c": 0.35, "along b": 0.72, "normal to the bc plane": 3.7}, "electron_density_of_states_mass_mₑ": 1.6, "effective_density_of_conduction_states_at_300_K_per_cm3": 4.9e+19, "conduction_bottom_at": "near k = (0.89, 0.47, −0.5)", "distance_to_the_next_conduction_band_eV": 0.84, "hole_mass_mₑ": 0.81, "hole_masses_by_direction_mₑ": {"along b": 0.44, "at 4° from c": 0.73, "at 4° from the normal to the bc plane": 12}, "hole_density_of_states_mass_mₑ": 1.8, "effective_density_of_valence_states_at_300_K_per_cm3": 5.8e+19, "valence_top_at": "near k = (0.33, 0, −0.47)", "distance_to_the_next_valence_band_eV": 0.17}, "ground_state": {"method": "r²SCAN", "program": "dft", "energy_above_hull_meV_per_atom": 5, "magnetic_order": "none"}, "notes_on_the_results": {"notes": ["The remaining notes are on the crystal's structure and ground state.", "At its size, the gap in r²SCAN is typically 20 to 40% too narrow, by our tests, and can be under half the real one."]}, "run_times": {"this_property": ["r²SCAN single point with band energies, 5 runs (12 atoms, 96 k-points): from 8 s (bands at 72 k-points) to 22 s (bands at 320 k-points) on 16 vCPUs (Intel Xeon), summing to 85 s.", "r²SCAN single point with band energies (12 atoms, 96 k-points, bands at 2 k-points): 11 s on 4 vCPUs (Intel Xeon).", "BoltzTraP2, band interpolation and Boltzmann transport (12 atoms, 3 bands, 589 irreducible k-points): 6 s on 4 vCPUs (Intel Xeon).", "Together these used 24 vCPU-minutes."]}}